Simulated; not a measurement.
{"series": "Reactions of WH2F4 in the gas: exchange at W–F", "what_changes": "the other molecule", "about": "These values are gathered from the members' own records, and the series may have further members that aren't given here. A pair of members is compared in the methods that have both. The methods disagree on it if two put it in opposite orders, each by more than any stated margin, and it's otherwise too close to tell if one is within that margin. Signs are counted likewise. A percentage is null where the mean size is within the margin. Agreement between methods doesn't show that they're right.", "quantities": [{"quantity": "the reaction's enthalpy at 298 K, in kJ/mol", "methods_and_checks": ["Single points in def2-TZVPD in PySCF, on ωB97X-D3(BJ) structures (or in a few cases ωB97X-V's) that the learned potential OrbMol-v2 proposed, with harmonic thermal terms. Each is one reaction of free molecules in the gas, which was listed by rule, and the pair may react faster in another way. Against measurements on small molecules, ωB97M-V missed three of our five marks. Its reaction enthalpies are off by 7 kJ/mol on average (8%) in 27 cases with no transition metal, which passed, and by 20 (24%) in 14 with one, which missed. Its 16 rates of abstraction are off threefold on average, which passed. Its 12 other rates are off twentyfold, and their changes between like cases by 106%, which missed. The worst are its only two of transition metals: Ti(NMe2)4 with NH3 is ten million times too slow, for no known reason, and Fe(CO)4 with H2, which changes spin, 20,000 times too fast. Its 20 activation energies are off by 7 kJ/mol (42%), which missed. In that order CCSD(T), which lacks that Ti case, is off by 6%, 16%, elevenfold, eightfold and 21%. Four more cases have no calculated rate. Nearly all the rates are of silanes and germanes, and none is of Mo, W, Ru, Rh or Ir, nor of an exchange between centres, a silylation, an addition to an oxo or a transfer of O."], "members": [{"member": "WH2F4 + AlH3 → WH3F3 + AlH2F", "note": "Its own record has doubts.", "ωB97M-V": -106.5, "PW6B95-D3(BJ)": -99.6, "PBE0-D3(BJ)": -98.5, "r²SCAN-D4": -84.5}, {"member": "WH2F4 + BH3 → WH3F3 + BH2F", "ωB97M-V": -68.3, "PW6B95-D3(BJ)": -65.0, "PBE0-D3(BJ)": -64.8, "r²SCAN-D4": -45.6}, {"member": "WH2F4 + H2 → WH3F3 + HF", "note": "Its own record has doubts.", "ωB97M-V": 70.1, "PW6B95-D3(BJ)": 78.4, "PBE0-D3(BJ)": 70.6, "r²SCAN-D4": 100.4}, {"member": "WH2F4 + SiH4 → WH3F3 + SiH3F", "note": "Its own record has doubts.", "ωB97M-V": -42.6, "PW6B95-D3(BJ)": -34.6, "PBE0-D3(BJ)": -33.1, "r²SCAN-D4": -17.4}], "agreement": {"margin": 4.0, "all methods": {"on_each_member's_sign": {"agree": 4, "disagree": 0}, "on_each_pair's_order": {"agree": 6, "disagree": 0}}, "PW6B95-D3(BJ) against ωB97M-V": {"on_each_member's_sign": {"agree": 4, "disagree": 0}, "on_each_pair's_order": {"agree": 6, "disagree": 0}, "mean_difference": 6.63, "mean_absolute_difference_as_percent_of_the_mean_size": 9.2, "mean_absolute_difference_in_changes_between_members_as_percent_of_their_mean_size": 2.9}, "PBE0-D3(BJ) against ωB97M-V": {"on_each_member's_sign": {"agree": 4, "disagree": 0}, "on_each_pair's_order": {"agree": 6, "disagree": 0}, "mean_difference": 5.38, "mean_absolute_difference_as_percent_of_the_mean_size": 7.5, "mean_absolute_difference_in_changes_between_members_as_percent_of_their_mean_size": 5.7}, "r²SCAN-D4 against ωB97M-V": {"on_each_member's_sign": {"agree": 4, "disagree": 0}, "on_each_pair's_order": {"agree": 6, "disagree": 0}, "mean_difference": 25.1, "mean_absolute_difference_as_percent_of_the_mean_size": 34.9, "mean_absolute_difference_in_changes_between_members_as_percent_of_their_mean_size": 4.9}}}]}